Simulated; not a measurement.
{"material": "Fm-3m Pt(110) on F-43m GaP(110)", "family": "metals on semiconductors and insulators", "design": {"substrate": "GaP", "film": "Pt", "fit": 1}, "method": "One abrupt interface between two stoichiometric slabs in vacuum, at 0 K, with the film strained to the substrate. Each crystal was relaxed beforehand in r²SCAN+rVV10 in VASP. The learned potential PET-MAD ranked its faces and endings, and with D3 chose the arrangement, and but for a ferromagnet set the film's thinning and inner displacements and each slab's far face, which DFT holds as they are. r²SCAN+rVV10 in our DFT code (PAW, 480 eV, dipole correction) relaxed up to 6 Å on each side of the interface, and the same atoms of each slab alone, for up to three pairs of endings. The values are those of the pair with the highest work of separation less what its two cuts cost in the potential. Band edges are those of the unstrained bulk crystals in HSE06, plus any spin–orbit shift from r²SCAN in VASP, lined up by the atoms' potentials in each slab's middle, and followed to the interface along any field there.", "check_against_measurements": {"summary": "The barriers were compared with published measurements on 249 pairs, whatever face was measured and with a pair's two barriers related by its measured gap, and were 0.45 eV off for electrons and 0.53 for holes (root mean square), with the largest misses on wide gaps. Their differences between two substrates under one metal beat predicting none, though for electrons only narrowly without the gaps of over 5 eV, but those between two metals on one substrate didn't: they were 0.44 eV off against 0.38, though 70% of those measured at 0.2 eV or more had the right sign. The works were compared with those of 62 pairs, mostly from liquid drops on ceramics or glass and then raised by 28% (the median by which the solid metals' calculated surface energies exceed their liquids' measured surface tensions), and were 0.76 J/m² too high on average, most of all on nitrides, SiC and diamond, and their differences were worse than predicting none (1.04 against 0.54 J/m²). The dipole is unchecked. Where two metals' barriers were calculated to differ by 0.65 eV or more, the measured difference was typically a third of that, so a ranking of metals is the calculation's, and may not hold in real contacts. The 25 electron barriers that were calculated at 0.6 eV or less, with 1.5 eV or more for holes, were 0.5 eV too low on average. About a fifth of the library was added after this comparison: most of its magnets, ordered alloys and semimetals, every crystal of over 24 atoms, and those with Pr, Nd or a noble gas. Eleven electron barriers with those metals, seven of them Cr's, were then 0.77 eV off, or 0.43 without Cr on BN, which was 2.2 eV too low. Three more were stopped unfinished.", "properties": {"electron barrier": {"bar": "missed, with an error in a change of substrate of 0.63 eV, against a bar of 0.40 and 1.31 for predicting no change", "least_change_taken_as_resolved": "0.65 eV"}, "hole barrier": {"bar": "missed, with an error in a change of substrate of 0.80 eV, against a bar of 0.40 and 1.71 for predicting no change", "least_change_taken_as_resolved": "0.8 eV"}}, "failed": {"a barrier's change between two metals on one substrate": "an error of 0.44 eV, against a bar of 0.40 and 0.38 for predicting no change", "work of separation": "an error in a change of 1.04 J/m², against a bar of 0.45 and 0.54 for predicting no change"}}, "known_limit": "Against measurements of liquid metals on crystals with a gap, this method's works of separation did worse than predicting no change. They are those of ideal, clean faces, and can be many times the measured ones, above all on diamond, SiC and nitrides. Our DFT code often warns that a k-mesh, which is shifted off Γ, lacks the crystal's symmetry. For 107 bulk crystals with that warning, the HSE06 gaps were within 0.1 eV of VASP's. Its effect on the slabs is untested.", "warnings": ["Nothing tests whether the two crystals would react, or whether this interface could be grown. Other faces, endings or oxygen contents can give very different values."], "substrate": {"formula": "GaP", "space_group": "F-43m", "lattice_lengths_A": [5.434, 5.434, 5.434], "face": "(110)", "cells_in_the_ending": 1, "outer_planes_before_relaxing": "GaP, GaP at 1.9 Å", "hse06_gap_eV": 2.21, "spin_orbit_coupling_included": true, "bare_ionisation_energy_eV": 5.75, "bare_electron_affinity_eV": 3.54}, "film": {"formula": "Pt", "space_group": "Fm-3m", "lattice_lengths_A": [3.935, 3.935, 3.935], "face": "(110)", "cells_in_the_ending": 1, "outer_planes_before_relaxing": "Pt, Pt at 1.4 Å, Pt at 2.8 Å", "bare_work_function_eV": 5.5}, "fit": "2 cells of Pt(110) on 1 of GaP(110), with [001] along [1-10], in 20.9 Å² and 38 atoms; the film is strained by −2.4% and −2.4% in the plane and +4.4% along its normal", "values": {"electron_barrier_eV": 1.16, "hole_barrier_eV": 1.05, "work_of_separation_J_per_m2": 3.05, "shortest_distance_across_A": 2.22, "interface_dipole_eV": 0.8}, "standard_errors": {}, "definitions": {"electron_barrier_eV": "The substrate's conduction edge less the Fermi level.", "hole_barrier_eV": "The Fermi level less the substrate's valence edge.", "work_of_separation_J_per_m2": "The energy to part the interface into two relaxed slabs, with the film still strained.", "shortest_distance_across_A": "The shortest distance between an atom of the substrate and one of the film.", "interface_dipole_eV": "How far joining raises the film's levels against the substrate's, from where a common vacuum level puts them."}, "search": ["the learned potential PET-MAD, with D3's dispersion, relaxed 32 placings, and has a work of separation of 3.00 J/m² for this one", "GaP ends, before relaxing and in one cell of its face, in GaP, GaP at 1.9 Å"], "other_endings": [], "bonding": "shortest distance across 2.22 Å (Pt–P, the film's atom first); contacts within 1.17 times their covalent radii and 0.7 Å of both atoms' shortest: Pt–P 9.6 per nm² at 2.22–2.35 Å, Pt–Ga 9.6 per nm² at 2.45–2.55 Å", "structure": {"cell_A": [[3.843, 0.0, 0.0], [0.0, 5.434, 0.0], [0.0, 0.0, 44.8]], "symbols": "Ga P Ga P Ga P Ga P Ga P Ga P Ga P Ga P Ga P Ga P Pt Pt Pt Pt Pt Pt Pt Pt Pt Pt Pt Pt Pt Pt Pt Pt Pt Pt", "substrate_atoms": 20, "positions_from_the_learned_potential_A": [[1.92, 2.34, 7.6], [3.84, 1.2, 7.0], [3.84, 0.0, 9.05], [1.92, 4.08, 9.14], [1.92, 2.7, 11.07], [3.84, 1.34, 11.03], [0.0, 0.0, 12.97], [1.92, 4.08, 12.97], [1.92, 2.72, 14.89], [0.0, 1.36, 14.89], [0.0, 0.0, 16.81], [1.92, 4.08, 16.81], [1.92, 2.72, 18.73], [0.0, 1.36, 18.73], [3.84, 0.01, 20.65], [1.92, 4.1, 20.63], [1.94, 2.69, 22.49], [0.01, 1.35, 22.59], [3.79, 0.06, 24.55], [1.8, 3.91, 24.5], [1.9, 2.72, 37.8], [3.82, 4.08, 36.51], [1.9, 0.01, 35.0], [3.82, 4.09, 33.54], [1.9, 2.73, 32.1], [3.82, 4.08, 30.65], [1.89, 2.72, 29.19], [3.81, 4.1, 27.73], [1.89, 2.74, 26.38], [1.9, 0.01, 37.8], [3.82, 1.37, 36.51], [1.9, 2.73, 35.0], [3.82, 1.37, 33.54], [1.9, 0.01, 32.1], [3.82, 1.36, 30.63], [1.9, 5.43, 29.15], [3.81, 1.37, 27.71], [1.91, 0.12, 26.16]], "relaxed_positions_A": [[1.92, 2.34, 7.6], [3.84, 1.2, 7.0], [3.84, 0.0, 9.05], [1.92, 4.08, 9.14], [1.92, 2.7, 11.07], [3.84, 1.34, 11.03], [0.0, 0.0, 12.97], [1.92, 4.08, 12.97], [1.92, 2.72, 14.89], [0.0, 1.36, 14.89], [0.0, 0.0, 16.81], [1.92, 4.08, 16.81], [1.92, 2.72, 18.73], [0.0, 1.36, 18.73], [3.84, 0.01, 20.66], [1.92, 4.09, 20.64], [1.96, 2.7, 22.52], [0.02, 1.35, 22.59], [3.77, 0.06, 24.56], [1.71, 3.88, 24.54], [1.9, 2.68, 37.8], [3.82, 4.04, 36.52], [1.9, -0.03, 35.0], [3.82, 4.05, 33.54], [1.9, 2.69, 32.11], [3.82, 4.05, 30.66], [1.89, 2.68, 29.23], [3.81, 4.09, 27.77], [1.88, 2.76, 26.45], [1.9, -0.03, 37.8], [3.82, 1.33, 36.52], [1.9, 2.69, 35.0], [3.82, 1.33, 33.54], [1.9, -0.03, 32.11], [3.82, 1.32, 30.66], [1.9, 5.4, 29.18], [3.82, 1.34, 27.75], [1.92, 0.13, 26.16]], "largest_force_eV_per_A": 0.063}, "run_times": ["structure search with the learned potential PET-MAD and D3 (38 atoms): 73 s on 16 vCPUs (Intel Xeon).", "r²SCAN+rVV10 potentials and edges of a bulk crystal in our DFT code (2 atoms): 3 s on 16 vCPUs (AMD EPYC).", "HSE06 band edges of a bulk crystal in our DFT code (2 atoms): 8 s on 16 vCPUs (Intel Xeon).", "r²SCAN+rVV10 relaxation of a slab in our DFT code, 3 runs (18 to 38 atoms): 16 to 169 s each on 16 vCPUs (AMD EPYC).", "r²SCAN+rVV10 single point of a slab in our DFT code, 3 runs (18 to 38 atoms): 10 to 53 s each on 16 vCPUs (AMD EPYC, Intel Xeon)."]}